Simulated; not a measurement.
{"series": "Competing phases: rock-salt CaO with n times 1 Be for Ca, with its cations in a quasi-random order, stress-free", "what_changes": "the share", "about": "These values are gathered from the members' own records, and the series may have further members that aren't given here. A pair of members is compared in the methods that have both. The methods disagree on it if two put it in opposite orders, each by more than any stated margin, and it's otherwise too close to tell if one is within that margin. Signs are counted likewise. A percentage is null where the mean size is within the margin. Agreement between methods doesn't show that they're right.", "quantities": [{"quantity": "the wurtzite phase's energy over the rock-salt one's, in meV per formula unit", "methods_and_checks": [{"for": ["n = 0"], "about": "DFT in VASP at 0 K, in small ordered cells, from structures that the learned potential PET-MAD proposed. Each functional has its own relaxations, but for HSE06, which is on the r²SCAN+rVV10 structures. Of the checks against measurements that bear on such cells, r²SCAN+rVV10 passed 1 and missed none, as the members' records say."}, {"for": ["n = 1 in 16 formula units, Ca₁₅BeO₁₆", "n = 2 in 16 formula units, Ca₁₄Be₂O₁₆", "n = 4 in 16 formula units, Ca₁₂Be₄O₁₆", "n = 8 in 16 formula units, Ca₈Be₈O₁₆"], "about": "DFT in VASP at 0 K, in small ordered cells, from structures that the learned potential PET-MAD proposed. Each functional has its own relaxations, but for HSE06, which is on the r²SCAN+rVV10 structures. Of the checks against measurements that bear on such cells, r²SCAN+rVV10 passed 1 and missed none, as the members' records say. A doped cell is one arrangement in one shape of cell, either of which can decide the sign of a change."}], "members": [{"member": "n = 0", "r²SCAN+rVV10": 241.4, "PBEsol": 179.7, "LDA": 222.0, "HSE06": 160.7}, {"member": "n = 1 in 16 formula units, Ca₁₅BeO₁₆", "r²SCAN+rVV10": 219.3, "PBEsol": 162.5, "LDA": 202.8, "HSE06": 142.2}, {"member": "n = 2 in 16 formula units, Ca₁₄Be₂O₁₆", "r²SCAN+rVV10": 181.8, "PBEsol": 133.1, "LDA": 170.5, "HSE06": 112.3}, {"member": "n = 4 in 16 formula units, Ca₁₂Be₄O₁₆", "note": "As the cell repeats, its added Be atoms form endless rows of sites under 4 Å apart. From some starts the learned potential relaxed the wurtzite cell into another structure, which it put about 101 meV per formula unit lower, so that cell is probably only metastable. The wurtzite cell is at the edge of what counts as that phase, since in r²SCAN+rVV10, PBEsol and the LDA its bonds or its shape have changed by more than the search itself allowed. HSE06's energy for the wurtzite cell isn't for the form that r²SCAN+rVV10 kept, but for another of that functional's relaxed forms, which HSE06 puts 4 meV per formula unit lower.", "r²SCAN+rVV10": 85.3, "PBEsol": 79.2, "LDA": 73.3, "HSE06": 96.0}, {"member": "n = 8 in 16 formula units, Ca₈Be₈O₁₆", "note": "As the cell repeats, its added Be atoms form an endless network of sites under 4 Å apart. From some starts the learned potential relaxed the rock-salt cell into another structure, which it put about 92 meV per formula unit lower, so that cell is probably only metastable. The rock-salt cell is partly rebuilt, since its framework has 3 bonds that the ideal phase lacks. From some starts the learned potential relaxed the wurtzite cell into another structure, which it put about 45 meV per formula unit lower, so that cell is probably only metastable.", "r²SCAN+rVV10": -38.9, "PBEsol": -50.4, "LDA": -49.1, "HSE06": -52.1}], "agreement": {"margin": 1.5, "all methods": {"on_each_member's_sign": {"agree": 5, "disagree": 0}, "on_each_pair's_order": {"agree": 10, "disagree": 0}}, "PBEsol against r²SCAN+rVV10": {"on_each_member's_sign": {"agree": 5, "disagree": 0}, "on_each_pair's_order": {"agree": 10, "disagree": 0}, "mean_difference": -37.0, "mean_absolute_difference_as_percent_of_the_mean_size": 24.1, "mean_absolute_difference_in_changes_between_members_as_percent_of_their_mean_size": 22.5}, "LDA against r²SCAN+rVV10": {"on_each_member's_sign": {"agree": 5, "disagree": 0}, "on_each_pair's_order": {"agree": 10, "disagree": 0}, "mean_difference": -13.9, "mean_absolute_difference_as_percent_of_the_mean_size": 9.1, "mean_absolute_difference_in_changes_between_members_as_percent_of_their_mean_size": 3.4}, "HSE06 against r²SCAN+rVV10": {"on_each_member's_sign": {"agree": 5, "disagree": 0}, "on_each_pair's_order": {"agree": 10, "disagree": 0}, "mean_difference": -46.0, "mean_absolute_difference_as_percent_of_the_mean_size": 32.8, "mean_absolute_difference_in_changes_between_members_as_percent_of_their_mean_size": 35.5}}}, {"quantity": "its energy over the compounds into which it could split, in meV per formula unit", "methods_and_checks": ["DFT in VASP at 0 K, in small ordered cells, from structures that the learned potential PET-MAD proposed. Each functional has its own relaxations, but for HSE06, which is on the r²SCAN+rVV10 structures. For such cells it has no check against measurements. A doped cell is one arrangement in one shape of cell, either of which can decide the sign of a change."], "members": [{"member": "n = 1 in 16 formula units, Ca₁₅BeO₁₆", "r²SCAN+rVV10": 125.5, "PBEsol": 115.9, "LDA": 123.2, "HSE06": 119.7}, {"member": "n = 2 in 16 formula units, Ca₁₄Be₂O₁₆", "r²SCAN+rVV10": 217.5, "PBEsol": 201.1, "LDA": 215.8, "HSE06": 202.8}, {"member": "n = 4 in 16 formula units, Ca₁₂Be₄O₁₆", "note": "As the cell repeats, its added Be atoms form endless rows of sites under 4 Å apart.", "r²SCAN+rVV10": 306.1, "PBEsol": 286.3, "LDA": 313.6, "HSE06": 275.4}, {"member": "n = 8 in 16 formula units, Ca₈Be₈O₁₆", "note": "As the cell repeats, its added Be atoms form an endless network of sites under 4 Å apart. From some starts the learned potential relaxed the rock-salt cell into another structure, which it put about 92 meV per formula unit lower, so that cell is probably only metastable. The rock-salt cell is partly rebuilt, since its framework has 3 bonds that the ideal phase lacks.", "r²SCAN+rVV10": 390.2, "PBEsol": 363.8, "LDA": 404.5, "HSE06": 347.0}], "agreement": {"margin": 1.5, "all methods": {"on_each_member's_sign": {"agree": 4, "disagree": 0}, "on_each_pair's_order": {"agree": 6, "disagree": 0}}, "PBEsol against r²SCAN+rVV10": {"on_each_member's_sign": {"agree": 4, "disagree": 0}, "on_each_pair's_order": {"agree": 6, "disagree": 0}, "mean_difference": -18.0, "mean_absolute_difference_as_percent_of_the_mean_size": 6.9, "mean_absolute_difference_in_changes_between_members_as_percent_of_their_mean_size": 6.1}, "LDA against r²SCAN+rVV10": {"on_each_member's_sign": {"agree": 4, "disagree": 0}, "on_each_pair's_order": {"agree": 6, "disagree": 0}, "mean_difference": 4.45, "mean_absolute_difference_as_percent_of_the_mean_size": 2.5, "mean_absolute_difference_in_changes_between_members_as_percent_of_their_mean_size": 6.7}, "HSE06 against r²SCAN+rVV10": {"on_each_member's_sign": {"agree": 4, "disagree": 0}, "on_each_pair's_order": {"agree": 6, "disagree": 0}, "mean_difference": -23.6, "mean_absolute_difference_as_percent_of_the_mean_size": 9.1, "mean_absolute_difference_in_changes_between_members_as_percent_of_their_mean_size": 14.5}}}]}